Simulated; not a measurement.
{"formula": "LaAu2AlSi", "space_group": "P4/nmm", "property": "Bader charges", "method": {"name": "r²SCAN, with Bader's analysis of the density", "program": "our DFT code", "known_error": "In our tests on over 100 crystals, our DFT code's and VASP's mean charges of an element differed by 0.01 e in the median, and by about 0.3 e at most, in perchlorates, where our DFT code's match a calculation with all the electrons."}, "notes": ["Sites are numbered by element in the order of the structure's list, and are given only where an element's atoms differ by 0.05 e or more.", "A Bader charge is not an oxidation state: in a salt it's usually smaller, and in an alloy it also counts how the atoms share the space.", "Our own script averages the atoms' charges, and gives any maximum of the density on a bond between two like atoms of a non-metal or metalloid to those atoms.", "Electrons between the atoms, as in an electride, count as an atom's unless the density has a maximum there.", "The values leave out spin–orbit coupling."], "values": {"mean_charges_e": {"La": 1.62, "Au": -1.76, "Al": 1.65, "Si": 0.25}, "charges_of_unlike_sites_e": {"Au1": -0.88, "Au2": -2.64}, "mean_basin_volumes_Å3": {"La": 21.6, "Au": 27.3, "Al": 8.9, "Si": 15.6}}, "structure": {"origin_choice": 2, "cell": {"a": 4.36, "c": 10.599}, "sites": [["La", "2c", 0.25, 0.25, 0.2402], ["Au", "2a", 0.75, 0.25, 0], ["Au", "2c", 0.25, 0.25, 0.6332], ["Al", "2b", 0.75, 0.25, 0.5], ["Si", "2c", 0.25, 0.25, 0.866]], "relaxed_in": "r²SCAN", "starting_structure": "a guess, made by putting other elements into another crystal's structure, and relaxing or resizing it with learned potentials"}, "ground_state": {"method": "r²SCAN", "program": "our DFT code", "energy_above_hull_meV_per_atom": 0, "magnetic_order": "none"}, "run_times": {"this_property": ["Our DFT code, r²SCAN single point with Bader charges (10 atoms, 432 k-points): 24 s on 4 vCPUs (AMD EPYC)."]}}